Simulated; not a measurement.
{"formula": "Fr3ScO3", "space_group": "C2/m", "property": "Bader charges", "method": {"name": "r²SCAN+rVV10, with Bader's analysis of the density", "program": "our DFT code", "known_error": "In our tests on over 100 crystals, our DFT code's and VASP's mean charges of an element differed by 0.01 e in the median, and by about 0.3 e at most, in perchlorates, where our DFT code's match a calculation with all the electrons."}, "notes": ["A Bader charge is not an oxidation state: in a salt it's usually smaller, and in an alloy it also counts how the atoms share the space.", "Our own script averages the atoms' charges, and gives any maximum of the density on a bond between two like atoms of a non-metal or metalloid to those atoms.", "The values leave out spin–orbit coupling.", "The remaining notes are on the crystal's structure and ground state.", "Nearly all the compounds of Fr from which the hull is built are copies of like elements' compounds, so a missing competing phase is likelier than usual.", "The gap in r²SCAN+rVV10 is typically 20 to 30% too narrow, by our tests."], "values": {"mean_charges_e": {"Fr": 0.8, "Sc": 1.93, "O": -1.44}, "mean_basin_volumes_Å3": {"Fr": 37.5, "Sc": 10.2, "O": 19.6}}, "structure": {"cell": {"a": 7.865, "b": 12.554, "c": 7.579, "beta": 103.87}, "sites": [["Fr", "4g", 0, 0.209, 0], ["Fr", "4h", 0, 0.263, 0.5], ["Fr", "4i", 0.3628, 0, 0.1583], ["Sc", "4i", 0.1596, 0, 0.6519], ["O", "4i", 0.1034, 0, 0.3748], ["O", "8j", 0.2218, 0.3714, 0.2318]], "relaxed_in": "r²SCAN+rVV10", "starting_structure": "a guess, made by putting other elements into another crystal's structure, with its cell estimated from like compounds, by learned potentials and a fit to DFT's volumes"}, "ground_state": {"method": "r²SCAN+rVV10", "program": "our DFT code", "energy_above_hull_meV_per_atom": 6, "magnetic_order": "none"}, "notes_on_the_results": {"notes": ["The remaining notes are on the crystal's structure and ground state.", "The crystal lies 6 meV per atom above another structure of this formula, one built by analogy with a form of Cs₃ScO₃, in space group P2_1/c."]}, "run_times": {"this_property": ["Our DFT code, r²SCAN+rVV10 single point with Bader charges (14 atoms, 5×5×5 k-mesh): 11 s on 16 vCPUs (AMD EPYC)."]}}